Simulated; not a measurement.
{"formula": "Ra2PbTeO6", "space_group": "Fm-3m", "property": "band gap", "method": {"name": "HSE06, without phonons or spin–orbit coupling, but for the values that name the coupling", "program": "dft", "known_error": "In our tests on 56 compounds of Tl, Pb or Bi, HSE06 without spin–orbit coupling missed the measured gap by 0.5 eV on average, and was usually too wide."}, "notes": ["HSE06's band edges were sought on its k-mesh, at points where the ground state's bands lie at or near their edges, and where its own levels pointed to a narrower gap. So a place that symmetry doesn't fix is usually taken from those bands, and is only rough.", "The change that spin–orbit coupling makes to the gap is from HSE06 made self-consistent with it.", "In our tests on 16 gaps under 4 eV, HSE06 with the coupling was 0.2 eV narrower than measured on average, and it can be 1 eV narrower in an ionic crystal.", "Coordinates of k are in the reciprocal axes of the conventional cell.", "The remaining notes are on the crystal's structure and ground state.", "Nearly all the compounds of Ra from which the hull is built are copies of like elements' compounds, so a missing competing phase is likelier than usual."], "values": {"band_gap_eV": 2.76, "gap_type": "indirect", "valence_top_at": "X", "conduction_bottom_at": "L", "least_direct_gap_eV": 4.02, "least_direct_gap_at": "near k = (0.65, 0.53, 0.32)", "band_gap_with_spin_orbit_eV": 2.59, "least_direct_gap_with_spin_orbit_eV": 3.85}, "structure": {"cell": {"a": 8.754}, "sites": [["Ra", "8c", 0.25, 0.25, 0.25], ["Pb", "4a", 0, 0, 0], ["Te", "4b", 0.5, 0.5, 0.5], ["O", "24e", 0.278, 0, 0]], "relaxed_in": "r²SCAN", "starting_structure": "a guess, made by putting other elements into another crystal's structure, with its cell estimated from like compounds, by learned potentials and a fit to DFT's volumes"}, "ground_state": {"method": "r²SCAN", "program": "dft", "energy_above_hull_meV_per_atom": 0, "band_gap_eV": 2.26, "band_gap_with_spin_orbit_eV": 2.1, "magnetic_order": "none"}, "run_times": {"this_property": ["HSE06 single point with band energies, 2 runs (10 atoms): 28 s (3×3×3 k-mesh, bands at 3 k-points) and 34 s (4×4×4 k-mesh, bands at 1 k-point) on 16 vCPUs (Intel Xeon).", "HSE06+SOC single point with band energies (10 atoms, 3×3×3 k-mesh, bands at 3 k-points): 3.0 min on 32 vCPUs (AMD EPYC).", "Together these used 1.9 vCPU-hours."]}}